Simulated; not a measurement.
{"reaction": "WO2Cl2 + BH3 → WH(O)2Cl + BH2Cl", "what": "Exchange of ligands in the gas: Cl on W changes places with H on the B of BH3.", "about": "One reaction of two uncharged molecules in the gas. The first is a precursor for atomic layer or chemical vapour deposition, a fragment of one or the product of its earlier exchanges, and the other a co-reactant, etchant, by-product or radical that it may meet. Such reactions run where doses overlap, and are only analogues of those on a surface. The reaction was listed by rule, so the same pair may react faster in another way, and its molecules may never have been made. Each is taken as a monomer, though some, such as BH3 and many of Al's, dimerise. Formulas show which atoms are joined, and no multiple bonds.", "method": {"program": "PySCF 2.15.1, in Gaussian basis sets with density fitting. Elements beyond Kr have scalar-relativistic core potentials, and lighter ones no relativity.", "search": "The learned potential OrbMol-v2 searched each molecule's shapes, conformers and spins. It sought the path from random guesses with the bonds half made, and by drawing the free molecules together, and followed each saddle down on both sides. Isomers of one complex are taken to interconvert freely.", "structures": "The lowest few forms of each molecule and the lowest path's saddles were relaxed in ωB97X-D3(BJ), in def2-TZVP with def2-SVP on C and H. So were that path's intermediates, and the reactants' complex and the deepest one where the potential binds them by over 34 kJ/mol, in one whole spin. That functional also gave the harmonic vibrations (by finite differences), the dipoles, the Mayer bond orders and the Hirshfeld charges, whose free atoms are spherical, spin-restricted Hartree–Fock ones.", "energies": "Single points on those structures in def2-TZVPD, with no counterpoise correction. ωB97M-V is the main method, and each molecule has the spin that is lowest in it. Open shells are unrestricted, and so is a singlet saddle, pair's complex or molecule with a partly filled d shell, where ωB97X-D3(BJ) finds that lower. Those states were tested for stability only in that functional, from which the others start. The d⁰ molecules of Cr, Ru and Os were tested too, unless a doubt says otherwise, but are taken as open shells only where all four functionals prefer that by 8 kJ/mol or more, since exact exchange favours it. Other singlet molecules are restricted and untested. r²SCAN has no exact exchange, and usually puts barriers too low. Spin–orbit coupling is left out, but for the levels of free O, OH and halogen atoms, which are from separate first-order PBE0 runs in our DFT code.", "CCSD(T)": "On restricted Hartree–Fock orbitals with a frozen core, in def2-TZVPP, plus MP2's change on going to def2-QZVPP. It isn't extrapolated to a complete basis. Transition metals' outer s and p shells, and the d shells of Ga to Br and In to I, are correlated in these valence bases with no counterpoise correction, which overbinds their saddles and complexes (by up to 26 kJ/mol, or 39%, in a few tests in MP2).", "thermal_terms": "Ideal gases at 1 bar, of rigid rotors with unscaled harmonic vibrations, each in one conformer. The entropy of modes under about 100 cm⁻¹ is damped by Grimme's formula. All the methods share these terms.", "rates": "Transition-state theory from the free reactants over each saddle, with Eckart's tunnelling. That is in series with their meeting, as hard spheres 5 Å across, and with the products' parting, by detailed balance with such a meeting (or for a single product, with its falling apart at kT/h). They're forward rates, in the limit of high pressure, with any complex in a steady state. An error of 10 kJ/mol changes one eightfold at 300 °C. The shared entropies' error can be tenfold too, and isn't in the spread."}, "known_errors": ["Against measurements on small molecules, ωB97M-V missed three of our five marks. Its reaction enthalpies are off by 7 kJ/mol on average (8%) in 27 cases with no transition metal, which passed, and by 20 (24%) in 14 with one, which missed. Its 16 rates of abstraction are off threefold on average, which passed. Its 12 other rates are off twentyfold, and their changes between like cases by 106%, which missed. The worst are its only two of transition metals: Ti(NMe2)4 with NH3 is ten million times too slow, for no known reason, and Fe(CO)4 with H2, which changes spin, 20,000 times too fast. Its 20 activation energies are off by 7 kJ/mol (42%), which missed. In that order CCSD(T), which lacks that Ti case, is off by 6%, 16%, elevenfold, eightfold and 21%. Four more cases have no calculated rate. Nearly all the rates are of silanes and germanes, and none is of Mo, W, Ru, Rh or Ir, nor of an exchange between centres, a silylation, an addition to an oxo or a transfer of O.", "In 47 random cases with a rate, most of them small, a separate search from other random starts gave one over ten times higher in 1 (2%), by 300,000 times, and over ten times lower in 2.", "DFT refines only the potential's lowest saddle for a stage, unless that fails. "], "molecules": {"WO2Cl2": {"spin": "singlet", "reacting_bonds": ["W–Cl 2.25 Å, order 1.09"], "charges_e": ["W +0.78"], "dipole_D": 1.84, "symmetry_number": 2}, "BH3": {"spin": "singlet", "reacting_bonds": ["B–H 1.20 Å, order 0.98"], "charges_e": ["B +0.18"], "dipole_D": 0.0, "symmetry_number": 6}, "WH(O)2Cl": {"spin": "singlet", "reacting_bonds": ["W–H 1.72 Å, order 0.97"], "charges_e": ["W +0.77"], "dipole_D": 2.14, "symmetry_number": 1}, "BH2Cl": {"spin": "singlet", "reacting_bonds": ["B–Cl 1.74 Å, order 1.32"], "charges_e": ["B +0.17"], "dipole_D": 0.64, "symmetry_number": 2}}, "reaction_enthalpy_at_298_K_kJ_mol": {"ωB97M-V": 23.6, "PW6B95-D3(BJ)": 28.4, "PBE0-D3(BJ)": 27.8, "r²SCAN-D4": 35.1, "CCSD(T)": 29.1, "range": "11.5 kJ/mol, 40% of their mean size", "signs": "agree"}, "of_which_zero_point_kJ_mol": 2.2, "reaction_entropy_at_298_K_J_mol_K": 23.2, "ωB97M-V_reaction_free_energy_at_1_bar_kJ_mol": {"100 °C": 14.9, "200 °C": 12.6, "300 °C": 10.4, "400 °C": 8.1}, "paths": [{"whole_spin": "singlet", "tries": 64, "path": "The lowest found. A lower one may exist.", "stages": [{"no_barrier": "On the potential the free reactants can fall together into an intermediate with both the old and the new bonds with no barrier. ωB97X-D3(BJ) single points at 20 places on that approach, from +1 to -62 kJ/mol over those molecules in their lowest spins, show none over 4 kJ/mol, though one between two of them wouldn't show, and that functional and basis tend to bind more than ωB97M-V does."}, {"no_barrier": "On the potential the free products can fall together into an intermediate with both the old and the new bonds with no barrier. ωB97X-D3(BJ) single points at 21 places on that approach, from +1 to -106 kJ/mol over those molecules in their lowest spins, show none over 4 kJ/mol, though one between two of them wouldn't show, and that functional and basis tend to bind more than ωB97M-V does."}], "lowest_complexes_found": [{"what": "the reactants' complex", "enthalpy_over_the_free_reactants_at_298_K_kJ_mol": {"ωB97M-V": -89.0, "PW6B95-D3(BJ)": -101.0, "PBE0-D3(BJ)": -106.9, "r²SCAN-D4": -102.8, "range": "17.9 kJ/mol, 18% of their mean size", "signs": "agree"}, "entropy_at_298_K_J_mol_K": -145.0, "parting": ["W–Cl 2.28 Å, order 1.12", "B–H 1.39 Å, order 0.42"], "forming": ["W–H 1.84 Å, order 0.52", "B–Cl 3.68 Å, order 0.00"], "other_bonds_between_the_two": ["W–B 2.42 Å, order 0.28", "O–B 1.49 Å, order 0.77"], "charge_on_the_first_reactants_atoms_e": 0.08}, {"what": "an intermediate that of the reacting bonds has only the old W–Cl and the new W–H, off the path that was found", "enthalpy_over_the_free_reactants_at_298_K_kJ_mol": {"ωB97M-V": -99.4, "PW6B95-D3(BJ)": -100.5, "PBE0-D3(BJ)": -102.2, "r²SCAN-D4": -97.0, "range": "5.2 kJ/mol, 5% of their mean size", "signs": "agree"}, "entropy_at_298_K_J_mol_K": -129.2, "parting": ["W–Cl 2.29 Å, order 1.03", "B–H 2.95 Å, order 0.00"], "forming": ["W–H 1.70 Å, order 0.94", "B–Cl 4.24 Å, order 0.00"], "other_bonds_between_the_two": ["O–B 1.36 Å, order 1.09"], "charge_on_the_first_reactants_atoms_e": -0.08}, {"what": "an intermediate with both the old and the new bonds", "enthalpy_over_the_free_reactants_at_298_K_kJ_mol": {"ωB97M-V": -41.8, "PW6B95-D3(BJ)": -50.1, "PBE0-D3(BJ)": -56.9, "r²SCAN-D4": -51.0, "range": "15.1 kJ/mol, 30% of their mean size", "signs": "agree"}, "entropy_at_298_K_J_mol_K": -140.0, "parting": ["W–Cl 2.44 Å, order 0.57", "B–H 1.29 Å, order 0.58"], "forming": ["W–H 1.89 Å, order 0.34", "B–Cl 1.94 Å, order 0.76"], "other_bonds_between_the_two": ["W–B 2.64 Å, order 0.22"], "charge_on_the_first_reactants_atoms_e": 0.11}]}], "rates": {"no_saddle": "The methods enter only by the reaction's free energy, so their agreement says nothing of the rate's error.", "°C": [100, 200, 300, 400], "log10_rate_constant_cm3_per_molecule_and_s": {"ωB97M-V": [-11.5, -10.8, -10.3, -10.0], "PW6B95-D3(BJ)": [-12.2, -11.3, -10.8, -10.4], "PBE0-D3(BJ)": [-12.1, -11.3, -10.7, -10.3], "r²SCAN-D4": [-13.2, -12.1, -11.4, -10.9], "CCSD(T)": [-12.3, -11.4, -10.8, -10.4], "range": [1.7, 1.3, 1.1, 0.9]}, "ωB97M-V_log10_chance_per_collision": [-2.3, -1.6, -1.2, -0.9], "ωB97M-V_limited_at_300_°C_by": "the products' parting, so this is only a ceiling, and the need to line up can make the real rate far lower"}, "run_times": ["search over shapes, conformers and spins, with the learned potential OrbMol-v2, 4 runs (4 to 5 atoms): 12 to 21 s each on 4 vCPUs (AMD EPYC, Intel Xeon).", "ωB97X-D3(BJ) relaxations and vibrations, and single points in four functionals, in PySCF, 2 runs (5 atoms): 89 to 180 s each on 8 vCPUs (AMD EPYC, Intel Xeon).", "ωB97X-D3(BJ) relaxations and vibrations, and single points in four functionals, in PySCF, 2 runs (4 atoms): 14 to 18 s each on 4 vCPUs (AMD EPYC).", "search for a reaction's path, with the learned potential OrbMol-v2 (9 atoms): 163 s on 16 vCPUs (AMD EPYC).", "ωB97X-D3(BJ) single points along a path, in PySCF, 2 runs (9 atoms): 141 to 208 s each on 8 vCPUs (AMD EPYC).", "ωB97X-D3(BJ) relaxation of a complex, its vibrations, and single points in four functionals, in PySCF, 3 runs (9 atoms): 378 to 538 s each on 8 vCPUs (AMD EPYC).", "CCSD(T) in a triple-zeta basis, and MP2 in that and a quadruple-zeta one, in PySCF, 2 runs (5 atoms): 80 to 248 s each on 8 vCPUs (AMD EPYC).", "CCSD(T) in a triple-zeta basis, and MP2 in that and a quadruple-zeta one, in PySCF, 2 runs (4 atoms): 5 to 42 s each on 4 vCPUs (AMD EPYC)."]}